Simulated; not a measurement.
{"formula": "Sr3Al4O9", "space_group": "P-1", "property": "band gap", "method": {"name": "HSE06, without phonons or spin–orbit coupling, but for the values that name the coupling", "program": "dft"}, "notes": ["HSE06's band edges were sought on its k-mesh, at points where the ground state's bands lie at or near their edges, and where its own levels pointed to a narrower gap. So a place that symmetry doesn't fix is usually taken from those bands, and is only rough.", "Coordinates of k are in the reciprocal axes of the conventional cell."], "values": {"band_gap_eV": 5.56, "gap_type": "indirect", "valence_top_at": "near k = (0.53, 0.33, −0.15)", "conduction_bottom_at": "Γ", "least_direct_gap_eV": 5.69, "least_direct_gap_at": "Γ", "band_gap_with_spin_orbit_eV": 5.56}, "structure": {"cell": {"a": 6.63, "b": 7.902, "c": 9.542, "alpha": 84.88, "beta": 73.11, "gamma": 73.84}, "sites": [["Sr", "2i", 0.0526, 0.0565, 0.1901], ["Sr", "2i", 0.1812, 0.5687, 0.1693], ["Sr", "2i", 0.3081, 0.2129, 0.4568], ["Al", "2i", 0.2556, 0.7387, 0.4395], ["Al", "2i", 0.3306, 0.5546, 0.7354], ["Al", "2i", 0.3986, 0.1757, 0.8008], ["Al", "2i", 0.4335, 0.8121, 0.9189], ["O", "2i", 0.0265, 0.8098, 0.3748], ["O", "2i", 0.2057, 0.7212, 0.63], ["O", "2i", 0.2137, 0.3771, 0.7786], ["O", "2i", 0.2586, 0.0195, 0.8881], ["O", "2i", 0.297, 0.6557, 0.901], ["O", "2i", 0.3024, 0.2384, 0.1959], ["O", "2i", 0.3903, 0.5237, 0.3621], ["O", "2i", 0.4152, 0.8036, 0.1063], ["O", "2i", 0.4347, 0.8819, 0.3815]], "relaxed_in": "r²SCAN", "starting_structure": "a guess, made by putting other elements into another crystal's structure, and relaxing or resizing it with learned potentials"}, "ground_state": {"method": "r²SCAN", "program": "dft", "energy_above_hull_meV_per_atom": 0, "band_gap_eV": 4.53, "magnetic_order": "none"}, "notes_on_the_results": {"notes": ["Spin–orbit coupling doesn't change the gap in r²SCAN on this structure, and so is taken not to change HSE06's."], "on_the_method": {"known_error": "In our tests on crystals other than halides to which it gave 4 to 6 eV, HSE06 missed 14 measured band gaps by 0.4 eV on average, nearly always too narrow, and 28 edges of absorption by as much, either way."}}, "run_times": {"this_property": ["HSE06 single point with band energies (32 atoms, 12 k-points, bands at 1 k-point): 3.9 min on 16 vCPUs (Intel Xeon).", "r²SCAN+SOC single point with band energies (32 atoms, 24 k-points, with a search for the band edges): 15 min on 16 vCPUs (AMD EPYC).", "Together these used 5.1 vCPU-hours.", "Of these, the runs added for a study of the band edges with spin–orbit coupling used 4.1 vCPU-hours."]}}